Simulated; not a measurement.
{"formula": "Ti8Cu3Zn", "space_group": "P4/mmm", "property": "plasma frequency and Fermi velocity", "method": {"name": "r²SCAN", "program": "The DFT code and BoltzTraP2 26.3.1", "known_error": "In our tests on 28 metals, its plasma frequencies missed the measured ones by 13% in the median and were mostly too high, most of all in the magnets Fe and FeSn, at 1.7 and 2.6 times the measured."}, "notes": ["BoltzTraP2 interpolated the bands from 288 irreducible k-points. The sums over the Fermi surface are at 300 K, without spin–orbit coupling. The plasma frequency is Drude's, unscreened. All electrons are taken to have one mean free path λ, which isn't calculated. Correlations that make electrons heavier are left out."], "values": {"plasma_frequency_eV": 2.73, "rms_fermi_velocity_1e5_m_per_s": 2.98, "resistivity_times_mean_free_path_1e-16_ohm_m2": 21.2, "lowest_plasma_frequency_eV": 1.92, "highest_plasma_frequency_eV": 3.06, "resistivity_times_mean_free_path_along_best_axis_1e-16_ohm_m2": 16.4, "resistivity_times_mean_free_path_along_worst_axis_1e-16_ohm_m2": 51.9}, "structure": {"cell": {"a": 2.931, "c": 21.538}, "sites": [["Ti", "2g", 0, 0, 0.1673], ["Ti", "2g", 0, 0, 0.3268], ["Ti", "2h", 0.5, 0.5, 0.0796], ["Ti", "2h", 0.5, 0.5, 0.4154], ["Cu", "1a", 0, 0, 0], ["Cu", "2h", 0.5, 0.5, 0.2476], ["Zn", "1b", 0, 0, 0.5]], "relaxed_in": "r²SCAN", "starting_structure": "a guess, made by putting other elements into another crystal's structure, and relaxing or resizing it with learned potentials"}, "ground_state": {"method": "r²SCAN", "program": "dft", "energy_above_hull_meV_per_atom": 1, "magnetic_order": "none"}, "notes_on_the_results": {"notes": ["The plasma frequency is 3.06 eV in the ab plane and 1.92 along c, with a root mean square of 2.73. On their own k-mesh, these sums have 0.50 states per eV and atom at the Fermi level.", "The resistivity times λ is 16.4 × 10⁻¹⁶ Ω m² in the ab plane and 51.9 along c, with a harmonic mean of 21.2."]}, "run_times": {"this_property": ["r²SCAN single point with band energies (12 atoms, 242 k-points, bands at 63 k-points): 24 s on 4 vCPUs (AMD EPYC).", "r²SCAN single point with band energies, 4 runs (12 atoms, 242 k-points): from 12 s (bands at 135 k-points) to 24 s (bands at 320 k-points) on 16 vCPUs (AMD EPYC), summing to 74 s.", "BoltzTraP2, band interpolation and Boltzmann transport, 3 runs (12 atoms): from 3 s (9 bands, 135 irreducible k-points) to 4 s (9 bands, 288 irreducible k-points) on 4 vCPUs (AMD EPYC), summing to 11 s.", "Together these used 22 vCPU-minutes."]}}